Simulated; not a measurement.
{"formula": "Zr6C4As", "space_group": "Cmcm", "property": "plasma frequency and Fermi velocity", "method": {"name": "r²SCAN", "program": "The DFT code and BoltzTraP2 26.3.1", "known_error": "In our tests on 28 metals, its plasma frequencies missed the measured ones by 13% in the median and were mostly too high, most of all in the magnets Fe and FeSn, at 1.7 and 2.6 times the measured."}, "notes": ["BoltzTraP2 interpolated the bands from 2069 irreducible k-points. The sums over the Fermi surface are at 300 K, without spin–orbit coupling. The plasma frequency is Drude's, unscreened. All electrons are taken to have one mean free path λ, which isn't calculated. Correlations that make electrons heavier are left out."], "structure": {"cell": {"a": 3.425, "b": 11.143, "c": 17.459}, "sites": [["Zr", "4a", 0, 0, 0], ["Zr", "4c", 0, 0.1532, 0.25], ["Zr", "8f", 0, 0.2747, 0.5777], ["Zr", "8f", 0, 0.462, 0.1511], ["C", "8f", 0, 0.0898, 0.1238], ["C", "8f", 0, 0.3609, 0.0401], ["As", "4c", 0, 0.8377, 0.25]], "relaxed_in": "r²SCAN", "starting_structure": "a guess, made by putting other elements into another crystal's structure, and relaxing or resizing it with learned potentials"}, "values": {"plasma_frequency_eV": 2.5, "rms_fermi_velocity_1e5_m_per_s": 4.57, "resistivity_times_mean_free_path_1e-16_ohm_m2": 37.3, "lowest_plasma_frequency_eV": 1.44, "highest_plasma_frequency_eV": 2.91, "resistivity_times_mean_free_path_along_best_axis_1e-16_ohm_m2": 27.0, "resistivity_times_mean_free_path_along_worst_axis_1e-16_ohm_m2": 97.5}, "ground_state": {"method": "r²SCAN", "program": "dft", "energy_above_hull_meV_per_atom": 0, "magnetic_order": "none"}, "notes_on_the_results": {"notes": ["The plasma frequency is 2.91 eV along b, 2.86 along a and 1.44 along c, with a root mean square of 2.50. On their own k-mesh, these sums have 0.17 states per eV and atom at the Fermi level.", "The resistivity times λ is 27.0 × 10⁻¹⁶ Ω m² along a, 30.3 along b and 97.5 along c, with a harmonic mean of 37.3."]}, "run_times": {"this_property": ["r²SCAN single point with band energies, 10 runs (22 atoms, 160 k-points): from 13 s (bands at 54 k-points) to 87 s (bands at 1,035 k-points) on 16 vCPUs (AMD EPYC), summing to 8.4 min.", "BoltzTraP2, band interpolation and Boltzmann transport, 5 runs (22 atoms, 7 bands): from 2 s (54 irreducible k-points) to 22 s (2,069 irreducible k-points) on 4 vCPUs (Intel Xeon), summing to 35 s.", "Together these used 2.3 vCPU-hours."]}}